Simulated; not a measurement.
{"formula": "La3N2Br", "space_group": "P6_3/mmc", "property": "plasma frequency and Fermi velocity", "method": {"name": "r²SCAN", "program": "The DFT code and BoltzTraP2 26.3.1", "known_error": "In our tests on 28 metals, its plasma frequencies missed the measured ones by 13% in the median and were mostly too high, most of all in the magnets Fe and FeSn, at 1.7 and 2.6 times the measured."}, "notes": ["BoltzTraP2 interpolated the bands from 1085 irreducible k-points. The sums over the Fermi surface are at 300 K, without spin–orbit coupling. The plasma frequency is Drude's, unscreened. All electrons are taken to have one mean free path λ, which isn't calculated. Correlations that make electrons heavier are left out."], "values": {"plasma_frequency_eV": 2.87, "rms_fermi_velocity_1e5_m_per_s": 4.24, "resistivity_times_mean_free_path_1e-16_ohm_m2": 26.1, "lowest_plasma_frequency_eV": 0.61, "highest_plasma_frequency_eV": 3.48, "resistivity_times_mean_free_path_along_best_axis_1e-16_ohm_m2": 17.7, "resistivity_times_mean_free_path_along_worst_axis_1e-16_ohm_m2": 526}, "structure": {"cell": {"a": 3.788, "c": 21.126}, "sites": [["La", "2a", 0, 0, 0], ["La", "4f", "1/3", "2/3", 0.134], ["N", "4f", "1/3", "2/3", 0.5786], ["Br", "2b", 0, 0, 0.25]], "relaxed_in": "r²SCAN", "starting_structure": "a guess, made by putting other elements into another crystal's structure, and relaxing or resizing it with learned potentials"}, "ground_state": {"method": "r²SCAN", "program": "dft", "energy_above_hull_meV_per_atom": 0, "magnetic_order": "none"}, "notes_on_the_results": {"notes": ["The plasma frequency is 3.48 eV in the ab plane and 0.61 along c, with a root mean square of 2.87. On their own k-mesh, these sums have 0.38 states per eV and atom at the Fermi level.", "The resistivity times λ is 17.7 × 10⁻¹⁶ Ω m² in the ab plane and 526 along c, with a harmonic mean of 26.1."]}, "run_times": {"this_property": ["r²SCAN single point with band energies (12 atoms, 242 k-points, bands at 38 k-points): 42 s on 4 vCPUs (Intel Xeon).", "r²SCAN single point with band energies, 8 runs (12 atoms, 242 k-points): from 14 s (bands at 183 k-points) to 59 s (bands at 1,085 k-points) on 16 vCPUs (Intel Xeon), summing to 4.3 min.", "BoltzTraP2, band interpolation and Boltzmann transport, 5 runs (12 atoms, 5 bands): from 2 s (183 irreducible k-points) to 9 s (1,085 irreducible k-points) on 4 vCPUs (AMD EPYC), summing to 23 s.", "Together these used 73 vCPU-minutes."]}}